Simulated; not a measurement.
{"material": "Fm-3m Co₂FeAl(111) on Fm-3m BaSe(100)", "family": "metals on semiconductors and insulators", "design": {"substrate": "BaSe", "film": "Co2FeAl", "fit": 1}, "method": "One abrupt interface between two stoichiometric slabs in vacuum, at 0 K, with the film strained to the substrate. Indices are on the axes of each space group's standard setting. Each crystal was relaxed beforehand in r²SCAN+rVV10 in VASP. The learned potential PET-MAD ranked its faces and endings, and with D3 chose the arrangement, and but for magnetic metals and some other magnets set the film's thinning and inner displacements and each slab's far face, which DFT holds as they are. r²SCAN+rVV10 in our DFT code (PAW, 480 eV, dipole correction) relaxed up to 6 Å on each side of the interface, and the same atoms of each slab alone, for up to three pairs of endings. The values are those of the pair with the highest work of separation less the cost of its two cuts, which is the potential's less what the bare slabs gain in DFT. Band edges are those of the unstrained bulk crystals in HSE06, plus any spin–orbit shift from r²SCAN in VASP, lined up by the atoms' potentials in each slab's middle, and followed to the interface along any field there.", "check_against_measurements": {"summary": "The barriers were compared with published measurements on 249 pairs, whatever face was measured and with a pair's two barriers related by its measured gap, and were 0.45 eV off for electrons and 0.53 for holes (root mean square), with the largest misses on wide gaps. Their differences between two substrates under one metal beat predicting none, though for electrons only narrowly without the gaps of over 5 eV, but those between two metals on one substrate didn't: they were 0.44 eV off against 0.38, though 70% of those measured at 0.2 eV or more had the right sign. The works were compared with those of 62 pairs, mostly from liquid drops on ceramics or glass and then raised by 28% (the median by which the solid metals' calculated surface energies exceed their liquids' measured surface tensions), and were 0.76 J/m² too high on average, most of all on nitrides, SiC and diamond, and their differences were worse than predicting none (1.04 against 0.54 J/m²). The dipole is unchecked. Where two metals' barriers were calculated to differ by 0.65 eV or more, the measured difference was typically a third of that, so a ranking of metals is the calculation's, and may not hold in real contacts. The 25 electron barriers that were calculated at 0.6 eV or less, with 1.5 eV or more for holes, were 0.5 eV too low on average. About a fifth of the library was added after this comparison: most of its magnets, ordered alloys and semimetals, every crystal of over 24 atoms, and those with Pr, Nd or a noble gas. Eleven electron barriers with those metals, seven of them Cr's, were then 0.77 eV off, or 0.43 without Cr on BN, which was 2.2 eV too low. Three more were stopped unfinished.", "properties": {"electron barrier": {"bar": "missed, with an error in a change of substrate of 0.63 eV, against a bar of 0.40 and 1.31 for predicting no change", "least_change_taken_as_resolved": "0.65 eV"}, "hole barrier": {"bar": "missed, with an error in a change of substrate of 0.80 eV, against a bar of 0.40 and 1.71 for predicting no change", "least_change_taken_as_resolved": "0.8 eV"}}, "failed": {"a barrier's change between two metals on one substrate": "an error of 0.44 eV, against a bar of 0.40 and 0.38 for predicting no change", "work of separation": "an error in a change of 1.04 J/m², against a bar of 0.45 and 0.54 for predicting no change"}}, "known_limit": "Against measurements of liquid metals on crystals with a gap, this method's works of separation did worse than predicting no change. They are those of ideal, clean faces, and can be many times the measured ones, above all on diamond, SiC and nitrides. Our DFT code often warns that a k-mesh, which is shifted off Γ, lacks the crystal's symmetry. For 107 bulk crystals with that warning, the HSE06 gaps were within 0.1 eV of VASP's. Its effect on the slabs is untested.", "warnings": ["Nothing tests how far the two crystals would react in time, or whether this interface could be grown. Other faces, endings or oxygen contents can give very different values."], "caution": "Some of these results are doubtful; see the notes after them.", "substrate": {"formula": "BaSe", "space_group": "Fm-3m", "lattice_lengths_A": [6.609, 6.609, 6.609], "face": "(100)", "cells_in_the_ending": 1, "outer_planes_before_relaxing": "BaSe, BaSe at 3.3 Å", "on_the_relaxed_bare_face": "each element's outermost atom lies at a depth of 0.0 Å for Se and 0.0 Å for Ba", "hse06_gap_eV": 2.67, "r2scan_rvv10_gap_without_spin_orbit_coupling_eV": 2.31, "spin_orbit_coupling_included": true, "bare_ionisation_energy_eV": 4.76, "bare_electron_affinity_eV": 2.1}, "film": {"formula": "Co2FeAl", "space_group": "Fm-3m", "lattice_lengths_A": [5.644, 5.644, 5.644], "face": "(111)", "cells_in_the_ending": 1, "outer_planes_before_relaxing": "Co, Fe at 0.8 Å, Co at 1.6 Å, Al at 2.4 Å", "on_the_relaxed_bare_face": "each element's outermost atom lies at a depth of 0.0 Å for Co, 0.9 Å for Fe and 2.4 Å for Al", "note": "The lattice lengths are the unstrained crystal's, and the bare levels the strained film's.", "bare_work_function_eV": 3.95}, "fit": "5 cells of Co₂FeAl(111) on 3 of BaSe(100), with [1-21] along [001], in 65.5 Å² and 116 atoms; the film is strained by −0.6% and −4.4% in the plane and +2.8% along its normal", "values": {"electron_barrier_eV": 0.21, "hole_barrier_eV": 2.46, "work_of_separation_J_per_m2": 1.06, "shortest_distance_across_A": 2.51, "interface_dipole_eV": 1.64}, "standard_errors": {"electron_barrier_eV": 0.2, "hole_barrier_eV": 0.2, "interface_dipole_eV": 0.2}, "definitions": {"electron_barrier_eV": "The substrate's conduction edge less the Fermi level.", "hole_barrier_eV": "The Fermi level less the substrate's valence edge.", "work_of_separation_J_per_m2": "The energy to part the interface into two relaxed slabs, with the film still strained.", "shortest_distance_across_A": "The shortest distance between an atom of the substrate and one of the film.", "interface_dipole_eV": "How far joining raises the film's levels against the substrate's, from where a common vacuum level puts them.", "standard_errors": "Rough allowances for tied endings, a field in a slab, charge in r²SCAN's bands or a semimetal's gap on the k-mesh. They aren't statistical, and leave out the method's own error."}, "search": ["the learned potential PET-MAD, with D3's dispersion, relaxed 30 placings of 3 pairs of endings, and has a work of separation of 1.25 J/m² for this one", "BaSe ends, before relaxing and in one cell of its face, in BaSe, BaSe at 3.3 Å", "Co₂FeAl ends, before relaxing and in one cell of its face, in Co, Fe at 0.8 Å, Co at 1.6 Å, Al at 2.4 Å", "the potential has no spin, and was given Ni in place of Co and Cr in place of Fe", "in the search, ferromagnetic Co₂FeAl kept its bulk's structure throughout"], "other_endings": ["in the same DFT with Co₂FeAl ending in Al, Co at 0.8 Å, Fe at 1.6 Å, Co at 2.4 Å, which ranks 0.33 J/m² behind: electron barrier 0.60 eV, hole barrier 2.07 eV, dipole +1.61 eV and work of separation 0.73 J/m², with a bare work function of 4.31 eV for Co₂FeAl and Al–Se nearest across (its joined cell's furthest atom, of Al, moved 0.41 Å)", "in the same DFT with Co₂FeAl ending in Fe, Co at 0.8 Å, Al at 1.6 Å, Co at 2.4 Å, which ranks 0.39 J/m² behind: electron barrier 0.14 eV, hole barrier 2.53 eV, dipole +1.96 eV and work of separation 0.95 J/m², with a bare work function of 4.20 eV for Co₂FeAl and Fe–Se nearest across (its joined cell's furthest atom, of Se, moved 0.80 Å; less sure, for charge in r²SCAN's own bands)"], "bonding": "shortest distance across 2.51 Å (Co–Se, the film's atom first); contacts within 1.17 times their covalent radii and 0.7 Å of both atoms' shortest: Co–Se 7.6 per nm² at 2.51–2.74 Å, Fe–Se 3.1 per nm² at 2.78 Å, Co–Ba 9.2 per nm² at 2.91–3.30 Å, Fe–Ba 4.6 per nm² at 3.38–3.46 Å", "structure": {"cell_A": [[4.673, 4.673, 0.0], [-9.347, 4.673, 0.0], [0.0, 0.0, 44.8]], "symbols": "Ba Se Ba Se Ba Se Ba Se Ba Se Ba Se Ba Se Ba Se Ba Se Ba Se Ba Se Ba Se Ba Se Ba Se Ba Se Ba Se Ba Se Ba Se Al Co Fe Co Al Co Fe Co Al Co Fe Co Al Co Fe Co Al Co Fe Co Al Co Fe Co Al Co Fe Co Al Co Fe Co Al Co Fe Co Al Co Fe Co Al Co Fe Co Al Co Fe Co Al Co Fe Co Al Co Fe Co Al Co Fe Co Al Co Fe Co Al Co Fe Co Al Co Fe Co Al Co Fe Co Al Co Fe Co", "substrate_atoms": 36, "positions_from_the_learned_potential_A": [[-2.33, 7.01, 6.81], [-4.67, 4.68, 6.78], [-4.67, 4.68, 10.04], [-2.34, 7.02, 10.04], [-2.34, 7.01, 13.36], [-4.67, 4.67, 13.36], [-4.67, 4.67, 16.66], [-2.34, 7.01, 16.66], [-2.36, 6.98, 19.92], [-4.66, 4.62, 19.96], [-4.82, 4.48, 23.21], [-2.44, 6.87, 23.78], [2.34, 2.34, 6.81], [0.0, 0.01, 6.78], [0.0, 0.01, 10.04], [2.34, 2.34, 10.04], [2.34, 2.34, 13.36], [0.0, 0.0, 13.36], [0.0, 0.0, 16.66], [-7.01, 7.01, 16.66], [-6.95, 7.06, 19.96], [-9.28, 4.73, 19.91], [-9.17, 4.81, 23.14], [-6.76, 7.23, 23.22], [-2.33, 2.34, 6.81], [0.0, 4.68, 6.78], [0.0, 4.68, 10.04], [-2.34, 2.34, 10.04], [-2.34, 2.34, 13.36], [0.0, 4.67, 13.36], [0.0, 4.67, 16.66], [-2.34, 2.34, 16.66], [-2.35, 2.3, 19.92], [-0.03, 4.67, 19.97], [-0.15, 4.49, 23.21], [-2.44, 2.19, 23.78], [0.53, 6.1, 38.02], [2.71, 5.47, 37.18], [1.15, 3.92, 36.34], [0.53, 6.1, 35.51], [2.71, 5.47, 34.67], [1.15, 3.92, 33.83], [0.53, 6.1, 32.99], [2.71, 5.47, 32.16], [1.15, 3.92, 31.32], [0.53, 6.1, 30.48], [2.71, 5.47, 29.65], [1.15, 3.92, 28.81], [0.53, 6.1, 27.97], [2.71, 5.47, 27.14], [1.15, 3.92, 26.3], [0.53, 6.1, 25.46], [-6.95, 4.23, 38.02], [-4.77, 3.61, 37.18], [-1.65, 6.72, 36.34], [-6.95, 4.23, 35.51], [-4.77, 3.61, 34.67], [-1.65, 6.72, 33.83], [-6.95, 4.23, 32.99], [-4.77, 3.61, 32.16], [-1.65, 6.72, 31.32], [-6.95, 4.23, 30.48], [-4.77, 3.61, 29.65], [-1.65, 6.72, 28.81], [-6.95, 4.23, 27.97], [-4.77, 3.61, 27.14], [-1.65, 6.72, 26.3], [-6.95, 4.23, 25.46], [-3.21, 5.16, 38.02], [-1.03, 4.54, 37.18], [-2.59, 2.98, 36.34], [-3.21, 5.16, 35.51], [-1.03, 4.54, 34.67], [-2.59, 2.98, 33.83], [-3.21, 5.16, 32.99], [-1.03, 4.54, 32.16], [-2.59, 2.98, 31.32], [-3.21, 5.16, 30.48], [-1.03, 4.54, 29.65], [-2.59, 2.98, 28.81], [-3.21, 5.16, 27.97], [-1.03, 4.54, 27.14], [-2.59, 2.98, 26.3], [-3.21, 5.16, 25.46], [-0.4, 2.36, 38.02], [-7.57, 6.41, 37.18], [-9.13, 4.85, 36.34], [-0.4, 2.36, 35.51], [-7.57, 6.41, 34.67], [-9.13, 4.85, 33.83], [-0.4, 2.36, 32.99], [-7.57, 6.41, 32.16], [-9.13, 4.85, 31.32], [-0.4, 2.36, 30.48], [-7.57, 6.41, 29.65], [-9.13, 4.85, 28.81], [-0.4, 2.36, 27.97], [-7.57, 6.41, 27.14], [-9.13, 4.85, 26.3], [-0.4, 2.36, 25.46], [-6.01, 7.97, 38.02], [-3.83, 7.34, 37.18], [-5.39, 5.79, 36.34], [-6.01, 7.97, 35.51], [-3.83, 7.34, 34.67], [-5.39, 5.79, 33.83], [-6.01, 7.97, 32.99], [-3.83, 7.34, 32.16], [-5.39, 5.79, 31.32], [-6.01, 7.97, 30.48], [-3.83, 7.34, 29.65], [-5.39, 5.79, 28.81], [-6.01, 7.97, 27.97], [-3.83, 7.34, 27.14], [-5.39, 5.79, 26.3], [-6.01, 7.97, 25.46]], "relaxed_positions_A": [[-2.33, 7.01, 6.81], [-4.67, 4.68, 6.78], [-4.67, 4.68, 10.04], [-2.34, 7.02, 10.04], [-2.34, 7.01, 13.36], [-4.67, 4.67, 13.36], [-4.67, 4.67, 16.66], [-2.34, 7.01, 16.66], [-2.36, 6.97, 19.99], [-4.69, 4.62, 19.96], [-4.8, 4.59, 23.26], [-2.35, 6.93, 23.68], [2.34, 2.34, 6.81], [0.0, 0.01, 6.78], [0.0, 0.01, 10.04], [2.34, 2.34, 10.04], [2.34, 2.34, 13.36], [0.0, 0.0, 13.36], [0.0, 0.0, 16.66], [-7.01, 7.01, 16.66], [-6.97, 7.04, 19.93], [-9.31, 4.71, 19.88], [-9.21, 4.79, 23.1], [-6.81, 7.2, 23.11], [-2.33, 2.34, 6.81], [0.0, 4.68, 6.78], [0.0, 4.68, 10.04], [-2.34, 2.34, 10.04], [-2.34, 2.34, 13.36], [0.0, 4.67, 13.36], [0.0, 4.67, 16.66], [-2.34, 2.34, 16.66], [-2.37, 2.3, 19.99], [-0.04, 4.66, 19.96], [-0.07, 4.53, 23.26], [-2.4, 2.3, 23.68], [0.56, 6.15, 38.01], [2.74, 5.53, 37.17], [1.19, 3.97, 36.33], [0.56, 6.15, 35.5], [2.74, 5.53, 34.66], [1.19, 3.97, 33.82], [0.56, 6.15, 32.98], [2.74, 5.53, 32.15], [1.19, 3.97, 31.31], [0.55, 6.14, 30.48], [2.72, 5.51, 29.66], [1.15, 3.94, 28.86], [0.53, 6.14, 28.01], [2.67, 5.47, 27.15], [1.13, 3.88, 26.45], [0.68, 6.13, 25.58], [-6.92, 4.28, 38.01], [-4.73, 3.66, 37.17], [-1.62, 6.78, 36.33], [-6.92, 4.28, 35.5], [-4.73, 3.66, 34.66], [-1.62, 6.78, 33.82], [-6.92, 4.28, 32.98], [-4.73, 3.66, 32.15], [-1.62, 6.78, 31.31], [-6.93, 4.27, 30.49], [-4.75, 3.64, 29.66], [-1.63, 6.76, 28.82], [-6.95, 4.23, 28.01], [-4.74, 3.65, 27.09], [-1.6, 6.78, 26.35], [-7.12, 4.21, 25.58], [-3.18, 5.22, 38.01], [-1.0, 4.59, 37.17], [-2.55, 3.04, 36.33], [-3.18, 5.22, 35.5], [-1.0, 4.59, 34.66], [-2.55, 3.04, 33.82], [-3.18, 5.22, 32.98], [-1.0, 4.59, 32.15], [-2.55, 3.04, 31.31], [-3.19, 5.2, 30.48], [-1.01, 4.58, 29.66], [-2.57, 3.02, 28.83], [-3.19, 5.19, 28.01], [-1.0, 4.59, 27.09], [-2.55, 3.05, 26.35], [-3.2, 5.33, 25.58], [-0.37, 2.41, 38.01], [-7.54, 6.46, 37.17], [-9.1, 4.91, 36.33], [-0.37, 2.41, 35.5], [-7.54, 6.46, 34.66], [-9.1, 4.91, 33.82], [-0.37, 2.41, 32.98], [-7.54, 6.46, 32.15], [-9.1, 4.91, 31.31], [-0.39, 2.4, 30.49], [-7.57, 6.43, 29.66], [-9.14, 4.86, 28.88], [-0.42, 2.37, 28.01], [-7.64, 6.36, 27.13], [-9.22, 4.78, 26.48], [-0.44, 2.21, 25.58], [-5.98, 8.02, 38.01], [-3.8, 7.4, 37.17], [-5.36, 5.84, 36.33], [-5.98, 8.02, 35.5], [-3.8, 7.4, 34.66], [-5.36, 5.84, 33.82], [-5.98, 8.02, 32.98], [-3.8, 7.4, 32.15], [-5.36, 5.84, 31.31], [-6.0, 8.0, 30.48], [-3.82, 7.37, 29.66], [-5.39, 5.8, 28.86], [-6.05, 7.95, 27.98], [-3.85, 7.33, 27.15], [-5.45, 5.78, 26.45], [-6.17, 7.83, 25.45]], "largest_force_eV_per_A": 0.078}, "notes_on_the_results": {"warnings": ["The Fermi level has reached r²SCAN's own conduction band, whose carriers hold it back, so the barriers are less sure. The edges are read just behind the relaxed atoms."]}, "run_times": ["structure search with the learned potential PET-MAD and D3 (116 atoms): 130 s on 16 vCPUs (Intel Xeon).", "r²SCAN+rVV10 potentials and edges of a bulk crystal in our DFT code (2 atoms): 7 s on 16 vCPUs (Intel Xeon).", "HSE06 band edges of a bulk crystal in our DFT code (2 atoms): 6 s on 16 vCPUs (AMD EPYC).", "r²SCAN+rVV10 relaxation of a slab in our DFT code, 8 runs (36 to 116 atoms): 46 to 3,622 s each on 16 vCPUs (AMD EPYC, Intel Xeon).", "r²SCAN+rVV10 single point of a slab in our DFT code, 3 runs (116 atoms): 616 to 814 s each on 60 vCPUs (Intel Xeon).", "r²SCAN+rVV10 single point of a slab in our DFT code, 4 runs (36 to 80 atoms): 76 to 879 s each on 16 vCPUs (Intel Xeon)."]}